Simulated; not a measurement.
{"property": "how strain changes a point defect's energies", "host": "silicon", "formula": "Si", "defect": "Zn on a site of Si paired with an interstitial F", "symbol": "Zn_Si–F_i", "method": "Plane-wave PAW DFT, in a supercell of 256 sites with one k-point away from Γ, Gaussian smearing of 0.01 eV and no symmetry, at 0 K and without vibrations, dispersion or spin–orbit coupling. Each charge starts from its own lowest site, structure and spin, which a search of many sites, rebonded shapes and random moves had found in r²SCAN and HSE06, without strain and with an older build. Other low shapes or spins were tried again here, and any that came lower was taken. HSE06 relaxed the atoms to 0.005 eV/Å without strain, and to 0.01 at each strain of the series. DD-r²SCAN and r²SCAN each moved the atoms again, without strain. Each method has its own lattice and elastic constants, and its cutoff's middle is 510 eV in HSE06, 570 eV in DD-r²SCAN and 570 eV in r²SCAN. DD-r²SCAN is a dielectric-dependent global hybrid on r²SCAN, whose 8.5% of exact exchange is the inverse of r²SCAN's optical permittivity. G₀W₀ gives only the slope of the host's gap, on r²SCAN's orbitals and lattice and among 6×6×6 k-points, and warned that its gap or screening isn't converged. Each relaxed cell was searched for lower electronic states, with an open shell's net spin held. A strained one starts from the unstrained structure and magnetic order, so another form may come lower under strain. Dipoles come from the stress less the perfect supercell's, averaged over the defect's own symmetry. Charged formation energies have Kumagai and Oba's correction, with r²SCAN's static permittivity and its slope in the strain. Their dipoles take the band edge's own slope, in place of the program's estimated offset.", "known_error": "Against measurements, and as a share of their mean size, HSE06 missed the volumes of 12 dopants in Si, Ge, GaAs and diamond by 20% on average, the pressure shifts of 16 levels in Si, Ge, GaAs and InP by 19%, and the traceless dipoles of 6 defects in Si and diamond by 26%, with every clear sign right. Most of those levels' shifts are largely the band's own. No other host was checked, and so no oxide or nitride.", "definitions": "Strain and stress are positive in tension. The conventional cell's a lies along x and its b in the plane of x and y, and tensors are listed as xx, yy, zz, yz, xz and xy. The elastic dipole is minus the formation energy's slope in the strain, with the atoms' chemical potentials fixed. The relaxation volume is that energy's slope in the pressure, where 1 Å³ is 6.24 meV/GPa. It's the crystal's change of volume at a fixed number of sites. An atom's listed neighbours are only its nearest, and may leave out bonds that are over about a tenth longer. A charged defect's values depend on where its electrons go, and have the Fermi level tied to the valence band's top unless they name the conduction band. Where a strain splits either edge, dipoles and slopes take its mean, while the series takes the highest valence state and the lowest conduction one. Under biaxial strain the crystal is a film on the named plane with a free face, and under uniaxial stress a bar along the named direction with free sides, both by linear elasticity. Slopes are for the printed orientation under each equivalent plane or direction. The series takes at each sign the one that lowers the energy most, as if the defect could turn. Each charge is oriented and turned by itself, so the difference of two charges' printed slopes needn't be a level's.", "notes": ["At the charge +1: Another spin lay close in the search, so the spin is uncertain.", "At a biaxial strain of -2% in HSE06, the charge +1 may have changed its form, as an atom moved 0.41 Å.", "At a biaxial strain of +2% in HSE06, the charge +1 may have changed its form, as an atom moved 0.35 Å.", "At a biaxial strain of -2% in HSE06, the charge -1 may have changed its form, as an atom moved 0.36 Å."], "host_crystal": {"space_group": "Fd-3m", "a_b_c_Å": {"HSE06": [5.439, 5.439, 5.439], "DD-r²SCAN": [5.438, 5.438, 5.438], "r²SCAN": [5.444, 5.444, 5.444]}, "volume_per_atom_Å3": {"HSE06": 20.11, "DD-r²SCAN": 20.1, "r²SCAN": 20.17}, "bulk_modulus_GPa": {"HSE06": 98, "DD-r²SCAN": 99, "r²SCAN": 97}, "elastic_constants_in_HSE06_GPa": {"C11": 169, "C12": 63, "C44": 81}, "band_gap_eV": {"HSE06": 1.14, "DD-r²SCAN": 1.13, "r²SCAN": 0.77}, "gap_under_pressure_meV_per_GPa": {"HSE06": -17.8, "DD-r²SCAN": -17.0, "r²SCAN": -17.7, "G₀W₀": -15.4}, "dipole_to_add_per_unit_charge_for_the_conduction_band_in_HSE06_eV": [-1.7, -1.7, -1.7, 0.0, 0.0, 0.0]}, "states": [{"charge": 1, "net_spin_μB": 2, "structure_in_HSE06": {"point_group_within_0.04_Å": "3m", "in_words": "One Zn has 1 F at 2.09 Å and 3 Si at 2.43 Å, and lies 0.95 Å from a site of Si, which in the perfect crystal has 4 neighbours at a mean 2.35 Å. One F lies between the sites, with 1 Si at 1.64 Å. The host's other largest moves are Si by 0.43 Å. The largest moments, in μB, are 0.26 on Zn, 0.24 on Si, 0.24 on Si and 0.24 on Si.", "nearest_atoms_Å": ["Zn 0.60 0.60 0.60", "F -0.60 -0.60 -0.60", "Si -1.55 -1.55 -1.55", "Si 1.58 1.59 -1.39", "Si 1.58 -1.39 1.58", "Si -1.39 1.59 1.58"]}, "elastic_dipole_eV": {"HSE06": [10.1, 10.1, 10.1, 3.9, 3.9, 3.9], "DD-r²SCAN": [9.7, 9.7, 9.7, 4.2, 4.2, 4.2], "r²SCAN": [9.4, 9.4, 9.4, 4.4, 4.4, 4.4]}, "relaxation_volume_Å3": {"HSE06": 16.5, "DD-r²SCAN": 15.7, "r²SCAN": 15.6}, "relaxation_volume_with_the_Fermi_level_at_the_conduction_band_Å3": {"HSE06": 13.7, "DD-r²SCAN": 13.0, "r²SCAN": 12.8}, "slopes_of_the_formation_energy": {"meV_per_%_of_biaxial_strain": {"(0 0 1), (0 1 0), (1 0 0)": {"HSE06": -127, "DD-r²SCAN": -123, "r²SCAN": -119}}, "meV_per_%_of_strain_under_uniaxial_stress": {"[1 1 0], [0 1 1], [1 0 1]": {"HSE06": -101, "DD-r²SCAN": -102, "r²SCAN": -103}, "[1 -1 0], [1 0 -1], [0 1 -1]": {"HSE06": -18, "DD-r²SCAN": -13, "r²SCAN": -9}}}}, {"charge": 0, "net_spin_μB": 1, "structure_in_HSE06": {"point_group_within_0.04_Å": "m", "in_words": "One F lies between the sites, with 1 Si at 1.64 Å. One Zn has 1 F at 2.08 Å, 2 Si at 2.32 Å and 1 Si at 2.52 Å, and lies 0.79 Å from a site of Si, which in the perfect crystal has 4 neighbours at a mean 2.35 Å. The host's other largest moves are Si by 0.45 Å. The largest moments, in μB, are 0.30 on Si and 0.14 on Zn.", "nearest_atoms_Å": ["F 0.81 0.46 0.46", "Zn -0.81 -0.46 -0.46", "Si 1.41 1.54 1.54", "Si -1.71 1.37 -1.57", "Si -1.71 -1.56 1.37", "Si 1.16 -1.57 -1.57"]}, "elastic_dipole_eV": {"HSE06": [9.9, 9.5, 9.5, -0.8, 4.9, 4.9], "DD-r²SCAN": [9.3, 9.1, 9.1, -0.6, 5.1, 5.1], "r²SCAN": [8.8, 8.9, 8.9, -0.3, 5.2, 5.2]}, "relaxation_volume_Å3": {"HSE06": 15.7, "DD-r²SCAN": 14.8, "r²SCAN": 14.7}, "slopes_of_the_formation_energy": {"meV_per_%_of_biaxial_strain": {"(0 0 1), (0 1 0)": {"HSE06": -123, "DD-r²SCAN": -117, "r²SCAN": -112}, "(1 0 0)": {"HSE06": -116, "DD-r²SCAN": -113, "r²SCAN": -114}}, "meV_per_%_of_strain_under_uniaxial_stress": {"[1 1 0], [1 0 1]": {"HSE06": -110, "DD-r²SCAN": -109, "r²SCAN": -108}, "[1 -1 0], [1 0 -1]": {"HSE06": -5, "DD-r²SCAN": -1, "r²SCAN": 3}, "[0 1 1]": {"HSE06": -46, "DD-r²SCAN": -46, "r²SCAN": -50}, "[0 1 -1]": {"HSE06": -62, "DD-r²SCAN": -59, "r²SCAN": -56}}}}, {"charge": -1, "net_spin_μB": 0, "structure_in_HSE06": {"point_group_within_0.04_Å": "1", "in_words": "One F lies between the sites, with 1 Si at 1.62 Å. One Zn has 1 F at 2.06 Å and 3 Si at 2.32 to 2.34 Å, and lies 0.80 Å from a site of Si, which in the perfect crystal has 4 neighbours at a mean 2.35 Å. The host's other largest moves are Si by 0.49 Å.", "nearest_atoms_Å": ["Zn -0.56 0.51 0.71", "F 0.56 -0.51 -0.71", "Si 1.54 -1.57 -1.44", "Si -1.55 -1.35 1.69", "Si 1.30 1.51 1.69", "Si -1.58 1.53 -1.13"]}, "elastic_dipole_eV": {"HSE06": [9.6, 9.4, 9.9, 3.1, -3.3, -2.6], "DD-r²SCAN": [9.2, 8.9, 9.4, 3.2, -3.4, -2.7], "r²SCAN": [9.1, 8.3, 9.1, 2.8, -3.7, -2.8]}, "relaxation_volume_Å3": {"HSE06": 15.7, "DD-r²SCAN": 14.8, "r²SCAN": 14.6}, "relaxation_volume_with_the_Fermi_level_at_the_conduction_band_Å3": {"HSE06": 18.6, "DD-r²SCAN": 17.6, "r²SCAN": 17.4}, "slopes_of_the_formation_energy": {"meV_per_%_of_biaxial_strain": {"(0 0 1)": {"HSE06": -117, "DD-r²SCAN": -112, "r²SCAN": -107}, "(0 1 0)": {"HSE06": -125, "DD-r²SCAN": -120, "r²SCAN": -121}, "(1 0 0)": {"HSE06": -121, "DD-r²SCAN": -116, "r²SCAN": -107}}, "meV_per_%_of_strain_under_uniaxial_stress": {"[1 1 0]": {"HSE06": -27, "DD-r²SCAN": -24, "r²SCAN": -20}, "[1 -1 0]": {"HSE06": -82, "DD-r²SCAN": -80, "r²SCAN": -80}, "[1 0 -1]": {"HSE06": -94, "DD-r²SCAN": -93, "r²SCAN": -96}, "[0 1 1]": {"HSE06": -90, "DD-r²SCAN": -89, "r²SCAN": -80}, "[1 0 1], [0 1 -1]": {"HSE06": -23, "DD-r²SCAN": -20, "r²SCAN": -19}}}}], "levels": [{"transition": "(+1/0)", "notes": ["In r²SCAN it lies outside the gap."], "above_the_valence_band_eV": {"HSE06": 0.06, "DD-r²SCAN": 0.03, "r²SCAN": -0.1}, "growth_of_its_distance_from_the_valence_band_meV_per_GPa": {"HSE06": -5, "DD-r²SCAN": -5, "r²SCAN": -5}, "growth_of_its_distance_from_the_conduction_band_meV_per_GPa": {"HSE06": -13, "DD-r²SCAN": -12, "r²SCAN": -12}}, {"transition": "(0/-1)", "above_the_valence_band_eV": {"HSE06": 0.45, "DD-r²SCAN": 0.42, "r²SCAN": 0.25}, "growth_of_its_distance_from_the_valence_band_meV_per_GPa": {"HSE06": 0, "DD-r²SCAN": 0, "r²SCAN": -1}, "growth_of_its_distance_from_the_conduction_band_meV_per_GPa": {"HSE06": -18, "DD-r²SCAN": -17, "r²SCAN": -17}}], "agreement_of_the_methods": "Each of the defect's volumes and slopes has 3 methods. Of the 24 that aren't close to zero, they agree on every sign, and their range is a median 7% of the largest size. They agree on the order of the charges' volumes.", "series_in_HSE06": {"hydrostatic_pressure": {"volume_change_%": [-1.5, 0.0, 1.5], "pressure_GPa": [1.52, 0.0, -1.42], "band_gap_eV": [1.109, 1.136, 1.162], "charge_+1": {"change_in_formation_energy_meV": [153, 0, -151], "the_same_at_the_conduction_band_meV": [126, 0, -125], "mean_distance_from_Zn_to_its_1_nearest_F_Å": [2.094, 2.094, 2.095], "mean_distance_from_F_to_its_1_nearest_Si_Å": [1.634, 1.636, 1.638]}, "charge_0": {"change_in_formation_energy_meV": [144, 0, -144], "mean_distance_from_F_to_its_1_nearest_Si_Å": [1.64, 1.64, 1.64], "mean_distance_from_Zn_to_its_1_nearest_F_Å": [2.074, 2.075, 2.078]}, "charge_-1": {"change_in_formation_energy_meV": [144, 0, -145], "mean_distance_from_F_to_its_1_nearest_Si_Å": [1.62, 1.619, 1.618], "mean_distance_from_Zn_to_its_1_nearest_F_Å": [2.064, 2.065, 2.066]}, "(+1/0)_above_the_valence_band_eV": [0.054, 0.063, 0.07], "(0/-1)_above_the_valence_band_eV": [0.449, 0.45, 0.449]}, "biaxial_strain_on_(0 0 1)_unless_another_is_named": {"strain_%": [-2.0, -1.0, 0.0, 1.0, 2.0], "stress_GPa": [-3.92, -1.9, 0.0, 1.8, 3.49], "volume_change_per_unit_strain": 1.26, "band_gap_eV": [0.89, 1.015, 1.136, 0.965, 0.8], "rise_of_the_valence_top_beyond_its_mean_slope_meV": [97, 46, 0, 86, 169], "what_spin–orbit_coupling_would_add_to_that_rise_meV": [0, 0, 0, -14, -15], "charge_+1": {"change_in_formation_energy_meV": [280, 154, 0, -57, -138], "the_same_at_the_conduction_band_meV": [34, 33, 0, -228, -475], "mean_distance_from_Zn_to_its_1_nearest_F_Å": [2.096, 2.094, 2.094, 2.097, 2.102], "mean_distance_from_F_to_its_1_nearest_Si_Å": [1.641, 1.638, 1.636, 1.641, 1.645]}, "charge_0": {"plane": ["(1 0 0)", "(1 0 0)", null, "(0 0 1)", "(0 0 1)"], "change_in_formation_energy_meV": [206, 110, 0, -132, -280], "mean_distance_from_F_to_its_1_nearest_Si_Å": [1.643, 1.642, 1.64, 1.641, 1.642], "mean_distance_from_Zn_to_its_1_nearest_F_Å": [2.083, 2.08, 2.075, 2.081, 2.089]}, "charge_-1": {"plane": ["(0 0 1)", "(0 0 1)", null, "(0 1 0)", "(0 1 0)"], "change_in_formation_energy_meV": [117, 66, 0, -219, -441], "mean_distance_from_F_to_its_1_nearest_Si_Å": [1.623, 1.622, 1.619, 1.622, 1.625], "mean_distance_from_Zn_to_its_1_nearest_F_Å": [2.072, 2.068, 2.065, 2.076, 2.086]}, "(+1/0)_above_the_valence_band_eV": [-0.011, 0.018, 0.063, -0.012, -0.079], "notes": ["At -2%, +1% and +2%, (+1/0) lies in the valence band, so the charge +1 isn't stable in the gap there, though the supercell holds it."], "(0/-1)_above_the_valence_band_eV": [0.36, 0.406, 0.45, 0.363, 0.289]}, "uniaxial_stress_along_[1 1 0]_unless_another_is_named": {"strain_%": [-1.0, 0.0, 1.0], "stress_GPa": [-1.76, 0.0, 1.7], "volume_change_per_unit_strain": 0.59, "band_gap_eV": [1.027, 1.136, 1.048], "rise_of_the_valence_top_beyond_its_mean_slope_meV": [74, 0, 40], "what_spin–orbit_coupling_would_add_to_that_rise_meV": [-13, 0, -5], "charge_+1": {"direction": ["[1 -1 0]", null, "[1 1 0]"], "change_in_formation_energy_meV": [87, 0, -71], "the_same_at_the_conduction_band_meV": [-22, 0, -159], "mean_distance_from_Zn_to_its_1_nearest_F_Å": [2.095, 2.094, 2.098], "mean_distance_from_F_to_its_1_nearest_Si_Å": [1.636, 1.636, 1.64]}, "charge_0": {"direction": ["[1 -1 0]", null, "[1 1 0]"], "change_in_formation_energy_meV": [-4, 0, -113], "mean_distance_from_F_to_its_1_nearest_Si_Å": [1.638, 1.64, 1.64], "mean_distance_from_Zn_to_its_1_nearest_F_Å": [2.077, 2.075, 2.083]}, "charge_-1": {"direction": ["[1 0 1]", null, "[1 0 -1]"], "change_in_formation_energy_meV": [-52, 0, -139], "mean_distance_from_F_to_its_1_nearest_Si_Å": [1.619, 1.619, 1.622], "mean_distance_from_Zn_to_its_1_nearest_F_Å": [2.068, 2.065, 2.077]}, "(+1/0)_above_the_valence_band_eV": [-0.029, 0.063, 0.021], "notes": ["At -1%, (+1/0) lies in the valence band, so the charge +1 isn't stable in the gap there, though the supercell holds it."], "(0/-1)_above_the_valence_band_eV": [0.402, 0.45, 0.423]}}, "run_times": ["r²SCAN relaxation and search for lower states of the perfect supercell, in the DFT code (256 atoms): 229 s on 16 vCPUs (AMD EPYC).", "r²SCAN relaxation, in the DFT code (257 atoms): 495 s on 16 vCPUs (Intel Xeon).", "r²SCAN relaxation, in the DFT code (257 atoms): 199 s on 8 vCPUs (Intel Xeon).", "HSE06 relaxation and search for lower states of the perfect supercell, in the DFT code (256 atoms): 48 s on one H200.", "HSE06 relaxation, in the DFT code, 2 runs (257 atoms): 33 to 36 s each on one H100.", "HSE06 relaxation and search for lower states, in the DFT code, 3 runs (257 atoms): 55 to 79 s each on one H100.", "HSE06 relaxations and searches for lower states under strain of the perfect supercell, in the DFT code, 8 runs (256 atoms): 78 to 147 s each on one H200.", "HSE06 relaxations and searches for lower states under strain, in the DFT code, 3 runs (257 atoms): 411 to 478 s each on one H100.", "DD-r²SCAN relaxation and search for lower states of the perfect supercell, in the DFT code (256 atoms): 62 s on one H200.", "DD-r²SCAN relaxation and search for lower states, in the DFT code, 3 runs (257 atoms): 68 to 105 s each on one H100.", "r²SCAN relaxation and search for lower states, in the DFT code, 3 runs (257 atoms): 1,043 to 1,229 s each on 16 vCPUs (Intel Xeon)."]}